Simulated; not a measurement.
{"reaction": "Ni(tmeda)Cl2 + O → Ni(CH3N(CH2)CH2CH2N(CH3)CH3)Cl2 + OH", "what": "Abstraction in the gas: O takes H from C.", "abbreviations": {"tmeda": "tetramethylethylenediamine, C6H16N2"}, "about": "One reaction of two uncharged molecules in the gas. The first is a precursor for atomic layer or chemical vapour deposition, a fragment of one or the product of its earlier exchanges, and the other a co-reactant, etchant, by-product or radical that it may meet. Such reactions run where doses overlap, and are only analogues of those on a surface. The reaction was listed by rule, so the same pair may react faster in another way, and its molecules may never have been made. Each is taken as a monomer, though some, such as BH3 and many of Al's, dimerise. Formulas show which atoms are joined, and no multiple bonds.", "method": {"program": "PySCF 2.15.1, in Gaussian basis sets with density fitting. Elements beyond Kr have scalar-relativistic core potentials, and lighter ones no relativity.", "search": "The learned potential OrbMol-v2 searched each molecule's shapes, conformers and spins. It sought the path from random guesses with the bonds half made, and by drawing the free molecules together, and followed each saddle down on both sides. Isomers of one complex are taken to interconvert freely.", "structures": "The lowest few forms of each molecule and the lowest path's saddles were relaxed in ωB97X-D3(BJ), in def2-TZVP with def2-SVP on C and H. So were that path's intermediates, and the reactants' complex and the deepest one where the potential binds them by over 34 kJ/mol, in one whole spin. That functional also gave the harmonic vibrations (by finite differences), the dipoles, the Mayer bond orders and the Hirshfeld charges, whose free atoms are spherical, spin-restricted Hartree–Fock ones.", "energies": "Single points on those structures in def2-TZVPD, with no counterpoise correction. ωB97M-V is the main method, and each molecule has the spin that is lowest in it. Open shells are unrestricted, and so is a singlet saddle, pair's complex or molecule with a partly filled d shell, where ωB97X-D3(BJ) finds that lower. Those states were tested for stability only in that functional, from which the others start. The d⁰ molecules of Cr, Ru and Os were tested too, unless a doubt says otherwise, but are taken as open shells only where all four functionals prefer that by 8 kJ/mol or more, since exact exchange favours it. Other singlet molecules are restricted and untested. r²SCAN has no exact exchange, and usually puts barriers too low. Spin–orbit coupling is left out, but for the levels of free O, OH and halogen atoms, which are from separate first-order PBE0 runs in our DFT code.", "thermal_terms": "Ideal gases at 1 bar, of rigid rotors with unscaled harmonic vibrations, each in one conformer. The entropy of modes under about 100 cm⁻¹ is damped by Grimme's formula. All the methods share these terms."}, "known_errors": ["Against measurements on small molecules, ωB97M-V missed three of our five marks. Its reaction enthalpies are off by 7 kJ/mol on average (8%) in 27 cases with no transition metal, which passed, and by 20 (24%) in 14 with one, which missed. Its 16 rates of abstraction are off threefold on average, which passed. Its 12 other rates are off twentyfold, and their changes between like cases by 106%, which missed. The worst are its only two of transition metals: Ti(NMe2)4 with NH3 is ten million times too slow, for no known reason, and Fe(CO)4 with H2, which changes spin, 20,000 times too fast. Its 20 activation energies are off by 7 kJ/mol (42%), which missed. In that order CCSD(T), which lacks that Ti case, is off by 6%, 16%, elevenfold, eightfold and 21%. Four more cases have no calculated rate. Nearly all the rates are of silanes and germanes, and none is of Mo, W, Ru, Rh or Ir, nor of an exchange between centres, a silylation, an addition to an oxo or a transfer of O.", "In 47 random cases with a rate, most of them small, a separate search from other random starts gave one over ten times higher in 1 (2%), by 300,000 times, and over ten times lower in 2.", "DFT refines only the potential's lowest saddle for a stage, unless that fails. "], "molecules": {"Ni(tmeda)Cl2": {"spin": "triplet", "reacting_bonds": ["C–H 1.10 Å, order 0.94"], "charges_e": ["Ni +0.28", "C -0.06"], "dipole_D": 8.09, "symmetry_number": 2}, "O": {"spin": "triplet", "dipole_D": 0.0, "symmetry_number": 1}, "Ni(CH3N(CH2)CH2CH2N(CH3)CH3)Cl2": {"spin": "doublet", "charges_e": ["Ni +0.20"], "dipole_D": 8.56, "symmetry_number": 1}, "OH": {"spin": "doublet", "reacting_bonds": ["O–H 0.98 Å, order 0.99"], "charges_e": ["O -0.17"], "dipole_D": 1.75, "symmetry_number": 1}}, "reaction_enthalpy_at_298_K_kJ_mol": {"ωB97M-V": -74.5, "PW6B95-D3(BJ)": -91.0, "PBE0-D3(BJ)": -91.3, "r²SCAN-D4": -127.2, "range": "52.7 kJ/mol, 55% of their mean size", "signs": "agree"}, "of_which_zero_point_kJ_mol": -10.9, "reaction_entropy_at_298_K_J_mol_K": 23.0, "ωB97M-V_reaction_free_energy_at_1_bar_kJ_mol": {"100 °C": -83.1, "200 °C": -85.4, "300 °C": -87.7, "400 °C": -90.1}, "paths": [{"whole_spin": "singlet", "tries": 288, "path": "None was found, which doesn't show that the reaction is slow."}, {"whole_spin": "triplet", "tries": 288, "path": "None was found, which doesn't show that the reaction is slow.", "lowest_complexes_found": [{"what": "the products' complex", "enthalpy_over_the_free_reactants_at_298_K_kJ_mol": {"ωB97M-V": -131.5, "PW6B95-D3(BJ)": -156.9, "PBE0-D3(BJ)": -150.4, "r²SCAN-D4": -209.2, "range": "77.7 kJ/mol, 48% of their mean size", "signs": "agree"}, "entropy_at_298_K_J_mol_K": -122.8, "parting": ["C–H 3.75 Å, order 0.00"], "forming": ["O–H 0.97 Å, order 0.96"], "other_bonds_between_the_two": ["Ni–O 2.00 Å, order 0.46", "Cl–O 2.41 Å, order 0.35"], "charge_on_the_first_reactants_atoms_e": 0.2, "spin_on_them": 1.32}, {"what": "the reactants' complex", "enthalpy_over_the_free_reactants_at_298_K_kJ_mol": {"ωB97M-V": -66.4, "PW6B95-D3(BJ)": -84.4, "PBE0-D3(BJ)": -80.1, "r²SCAN-D4": -164.5, "range": "98.1 kJ/mol, 99% of their mean size", "signs": "agree"}, "entropy_at_298_K_J_mol_K": -150.0, "parting": ["C–H 1.10 Å, order 0.94"], "forming": ["O–H 2.64 Å, order 0.00"], "other_bonds_between_the_two": ["Ni–O 1.73 Å, order 1.06"], "charge_on_the_first_reactants_atoms_e": 0.21, "spin_on_them": 1.08}]}], "doubts": ["Some of these results are doubtful; see the notes after them."], "notes_on_the_results": {"doubts": ["Ni(CH3N(CH2)CH2CH2N(CH3)CH3)Cl2 mixes spins (⟨S²⟩ is 1.21 in ωB97M-V, for 0.75), so one determinant describes it poorly, and nothing was projected out.", "A complex mixes spins (⟨S²⟩ is 2.50 in ωB97M-V, for 2), so one determinant describes it poorly, and nothing was projected out."]}, "run_times": ["search over shapes, conformers and spins, with the learned potential OrbMol-v2, 2 runs (26 to 27 atoms): 150 to 292 s each on 16 vCPUs (AMD EPYC).", "ωB97X-D3(BJ) relaxations and vibrations, and single points in four functionals, in PySCF, 2 runs (26 to 27 atoms): 5,583 to 6,452 s each on 16 vCPUs (AMD EPYC, Intel Xeon).", "ωB97X-D3(BJ) relaxations and vibrations, and single points in four functionals, in PySCF, 2 runs (1 to 2 atoms): 5 to 7 s each on 4 vCPUs (AMD EPYC).", "search over shapes, conformers and spins, with the learned potential OrbMol-v2 (2 atoms): 9 s on 4 vCPUs (Intel Xeon).", "search for a reaction's path, with the learned potential OrbMol-v2, 4 runs (28 atoms): 1,175 to 2,162 s each on 16 vCPUs (AMD EPYC).", "ωB97X-D3(BJ) relaxation of a complex, its vibrations, and single points in four functionals, in PySCF, 2 runs (28 atoms): 5,686 to 6,688 s each on 16 vCPUs (AMD EPYC)."]}